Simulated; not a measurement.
{"material": "P4/nmm LaSF(001) on Ia-3 Lu₂O₃(110)", "family": "junctions of semiconductors and insulators", "design": {"substrate": "Lu2O3", "film": "LaSF", "fit": 1}, "method": "One abrupt interface between two stoichiometric slabs in vacuum, at 0 K, with the film strained to the substrate. Indices are on the axes of each space group's standard setting. Each crystal was relaxed beforehand in r²SCAN+rVV10 in VASP. The learned potential PET-MAD ranked its faces and endings, and with D3 chose the arrangement, and but for magnetic metals and some other magnets set the film's thinning and inner displacements and each slab's far face, which DFT holds as they are. r²SCAN+rVV10 in our DFT code (PAW, 480 eV, dipole correction) relaxed up to 6 Å on each side of the interface, and the same atoms of each slab alone, for up to three pairs of endings. The values are those of the pair with the highest work of separation less the cost of its two cuts, which is the potential's less what the bare slabs gain in DFT. Band edges are those of the unstrained bulk crystals in HSE06, plus any spin–orbit shift from r²SCAN in VASP, lined up by the atoms' potentials in each slab's middle, and followed to the interface along any field there.", "check_against_measurements": {"summary": "The valence offsets were compared with published measurements on 103 pairs, whatever face was measured, and the conduction offsets on 40, many of them derived from measured gaps. They were 0.91 and 0.93 eV off (root mean square). Half of the valence offsets were within 0.38 eV, but 19 missed by over 1 eV, and the worst by 3.9 eV. Sorted afterwards, those with a face that is said to be made neutral by a partly filled plane, or with a warning of a field, did no better than predicting no change, and those with a gap of over 6 eV were about 1.2 eV off. The work and the dipole are unchecked. About a fifth of the library was added after this comparison: most of its magnets, ordered alloys and semimetals, every crystal of over 24 atoms, and those with Pr, Nd or a noble gas.", "properties": {"valence offset": {"bar": "missed, with a mean error in a change of 0.92 eV, against a bar of 0.35 and 1.76 for predicting no change", "least_change_taken_as_resolved": "0.95 eV"}, "conduction offset": {"bar": "missed, with a mean error in a change of 0.70 eV, against a bar of 0.35 and 1.42 for predicting no change", "least_change_taken_as_resolved": "0.95 eV"}}}, "warnings": ["The 4f electrons of Lu are held in the core, as for a trivalent atom, by pslibrary's PAW files with an added f projector that was set by agreement with VASP.", "Only those faces of Lu₂O₃ that have small cells were tried, so it may have one of lower energy.", "Nothing tests how far the two crystals would react in time, or whether this interface could be grown. Other faces, endings or oxygen contents can give very different values."], "caution": "Some of these results are doubtful; see the notes after them.", "substrate": {"formula": "Lu2O3", "space_group": "Ia-3", "face": "(110)", "cells_in_the_ending": 1, "outer_planes_before_relaxing": "LuO₃, Lu₃O₂ at 0.4 Å, O at 0.6 Å, Lu₃O₃ at 2.0 Å", "on_the_relaxed_bare_face": "each element's outermost atom lies at a depth of 0.0 Å for O and 0.2 Å for Lu", "hse06_gap_eV": 5.72, "r2scan_rvv10_gap_without_spin_orbit_coupling_eV": 4.64, "spin_orbit_coupling_included": true, "bare_ionisation_energy_eV": 6.21, "bare_electron_affinity_eV": 0.5}, "film": {"formula": "LaSF", "space_group": "P4/nmm", "face": "(001)", "cells_in_the_ending": 1, "outer_planes_before_relaxing": "S, La at 0.8 Å, F₂ at 2.4 Å", "on_the_relaxed_bare_face": "each element's outermost atom lies at a depth of 0.0 Å for S, 0.9 Å for La and 2.5 Å for F", "note": "The lattice lengths are the unstrained crystal's, and the bare levels the strained film's.", "hse06_gap_eV": 2.35, "r2scan_rvv10_gap_without_spin_orbit_coupling_eV": 1.82, "spin_orbit_coupling_included": true, "bare_ionisation_energy_eV": 6.98, "bare_electron_affinity_eV": 4.63}, "fit": "9 cells of LaSF(001) on 2 of Lu₂O₃(110), with [120] along [1-1-1], in 148.3 Å² and 362 atoms; the film is strained by +3.5% and −2.4% in the plane and −0.4% along its normal", "values": {"valence_offset_eV": 0.99, "conduction_offset_eV": -2.37, "work_of_separation_J_per_m2": 0.88, "shortest_distance_across_A": 2.13, "interface_dipole_eV": 1.76, "alignment": "straddling (type I), with the lower conduction edge in LaSF and the higher valence edge in LaSF"}, "standard_errors": {}, "definitions": {"valence_offset_eV": "The film's valence edge less the substrate's.", "conduction_offset_eV": "The film's conduction edge less the substrate's.", "work_of_separation_J_per_m2": "The energy to part the interface into two relaxed slabs, with the film still strained.", "shortest_distance_across_A": "The shortest distance between an atom of the substrate and one of the film.", "interface_dipole_eV": "How far joining raises the film's levels against the substrate's, from where a common vacuum level puts them."}, "search": ["the learned potential PET-MAD, with D3's dispersion, relaxed 32 placings of 2 pairs of endings, and has a work of separation of 0.97 J/m² for this one", "Lu₂O₃ ends, before relaxing and in one cell of its face, in LuO₃, Lu₃O₂ at 0.4 Å, O at 0.6 Å, Lu₃O₃ at 2.0 Å", "LaSF ends, before relaxing and in one cell of its face, in S, La at 0.8 Å, F₂ at 2.4 Å"], "other_endings": ["in the same DFT with Lu₂O₃ ending in Lu₃O₃, LuO₃ at 0.4 Å, LuO₃ at 1.8 Å, Lu₃O₂ at 2.2 Å, which ranks 0.03 J/m² behind: valence offset +0.81 eV, conduction offset −2.55 eV, dipole +1.79 eV and work of separation 0.84 J/m², with a bare ionisation energy of 6.01 eV for Lu₂O₃ and La–O nearest across (its joined cell's furthest atom, of La, moved 1.60 Å; less sure, for a rearranged joined cell)"], "bonding": "shortest distance across 2.13 Å (La–O, the film's atom first); contacts within 1.17 times their covalent radii and 0.7 Å of both atoms' shortest: La–O 2.7 per nm² at 2.13–2.32 Å, S–Lu 7.4 per nm² at 2.73–3.18 Å", "structure": {"cell_A": [[8.868, 0.0, 0.0], [2.956, 16.721, 0.0], [0.0, 0.0, 51.2]], "symbols": "Lu O O O Lu Lu O O O Lu O Lu O O Lu Lu O O Lu O Lu O O O Lu Lu O O O Lu O Lu O O Lu Lu O O Lu O Lu O O O Lu Lu O O O Lu O Lu O O Lu Lu O O Lu O Lu O O O Lu Lu O O O Lu O Lu O O Lu Lu O O Lu O Lu O O O Lu Lu O O O Lu O Lu O O Lu Lu O O Lu O Lu O O O Lu Lu O O O Lu O Lu O O Lu Lu O O Lu O Lu O O O Lu Lu O O O Lu O Lu O O Lu Lu O O Lu O Lu O O O Lu Lu O O O Lu O Lu O O Lu Lu O O Lu O Lu O O O Lu Lu O O O Lu O Lu O O Lu Lu O O Lu O Lu O O O Lu Lu O O O Lu O Lu O O Lu Lu O O Lu O S La F F La S S La F F La S S La F F La S S La F F La S S La F F La S S La F F La S S La F F La S S La F F La S S La F F La S S La F F La S S La F F La S S La F F La S S La F F La S S La F F La S S La F F La S S La F F La S S La F F La S S La F F La S S La F F La S S La F F La S S La F F La S S La F F La S S La F F La S S La F F La S S La F F La S S La F F La S S La F F La S", "substrate_atoms": 200, "positions_from_the_learned_potential_A": [[1.67, 4.94, 6.84], [5.23, 7.74, 6.77], [4.97, 0.75, 6.77], [3.8, 4.96, 6.84], [4.21, 2.81, 7.03], [7.16, 7.02, 7.05], [6.28, 3.16, 7.16], [1.95, 2.93, 7.11], [8.43, 5.33, 6.93], [7.05, 1.13, 7.21], [8.13, 8.27, 8.38], [4.24, 6.38, 8.34], [1.95, 6.17, 8.51], [8.4, 2.19, 8.66], [7.43, 4.14, 8.6], [7.36, 16.69, 8.68], [6.37, 6.11, 8.77], [3.9, 2.1, 9.02], [1.64, 1.95, 8.98], [6.57, 0.08, 9.04], [7.58, 7.15, 10.34], [6.37, 3.15, 10.39], [3.95, 5.44, 10.36], [8.42, 5.08, 10.48], [1.68, 5.51, 10.57], [7.56, 1.33, 10.55], [1.97, 3.37, 10.64], [9.68, 7.6, 10.72], [0.82, 0.75, 10.74], [4.25, 3.29, 10.79], [3.79, 8.36, 12.06], [7.19, 4.32, 12.14], [6.62, 6.5, 12.15], [3.66, 1.77, 12.3], [4.43, 6.27, 12.38], [1.48, 2.09, 12.38], [8.16, 2.41, 12.47], [2.25, 6.04, 12.62], [1.67, 8.22, 12.62], [5.08, 4.18, 12.7], [7.59, 0.91, 13.95], [2.12, 3.41, 14.03], [8.04, 4.95, 14.03], [0.97, 0.82, 14.11], [7.19, 7.04, 14.19], [4.24, 2.86, 14.19], [9.32, 7.46, 14.27], [4.94, 7.13, 14.35], [5.46, 1.05, 14.35], [1.28, 5.36, 14.43], [5.21, 4.09, 15.68], [1.28, 2.23, 15.76], [7.9, 2.05, 15.77], [2.51, 6.41, 15.92], [4.43, -0.0, 16.0], [7.39, 4.18, 16.0], [3.4, 1.95, 16.09], [6.88, 6.31, 16.24], [4.63, 6.13, 16.24], [9.57, 4.27, 16.32], [4.63, 3.0, 17.57], [9.32, 7.31, 17.65], [0.97, 1.23, 17.65], [5.46, 0.9, 17.73], [7.59, 1.32, 17.81], [1.67, 5.5, 17.81], [4.94, 7.54, 17.89], [6.74, 3.41, 17.97], [3.79, 4.95, 17.97], [7.19, 7.45, 18.05], [0.78, 4.22, 19.43], [4.24, 0.15, 19.44], [3.72, 2.37, 19.5], [6.6, 5.98, 19.62], [1.46, 2.07, 19.71], [4.42, 6.23, 19.67], [2.25, 6.58, 19.75], [8.12, 1.81, 19.96], [7.53, 4.02, 19.95], [5.08, 16.72, 19.93], [1.6, 5.17, 21.35], [5.1, 7.48, 21.65], [5.08, 0.74, 21.48], [3.84, 4.96, 21.39], [4.22, 2.81, 21.58], [7.28, 7.19, 21.52], [6.34, 3.24, 21.65], [2.02, 2.94, 21.72], [8.28, 5.28, 21.83], [7.24, 1.11, 21.93], [8.16, 8.51, 22.94], [4.09, 6.25, 23.1], [2.03, 6.68, 22.97], [8.47, 2.32, 23.23], [7.29, 4.09, 23.38], [10.3, 8.79, 23.31], [5.42, 4.95, 24.06], [3.75, 1.66, 24.18], [1.67, 1.75, 23.47], [9.67, 16.5, 23.9], [7.58, 13.3, 6.84], [11.14, 16.1, 6.77], [2.01, 9.11, 6.77], [9.72, 13.32, 6.84], [10.13, 11.17, 7.03], [4.2, 15.38, 7.05], [3.32, 11.52, 7.16], [7.86, 11.29, 7.11], [5.47, 13.69, 6.93], [4.1, 9.49, 7.21], [5.17, 16.63, 8.38], [10.15, 14.74, 8.34], [7.86, 14.53, 8.51], [5.45, 10.55, 8.66], [4.47, 12.5, 8.6], [10.31, 8.33, 8.68], [3.42, 14.47, 8.77], [9.82, 10.46, 9.02], [7.55, 10.31, 8.98], [3.61, 8.45, 9.04], [4.62, 15.51, 10.34], [3.41, 11.51, 10.39], [9.87, 13.8, 10.36], [5.47, 13.44, 10.48], [7.59, 13.87, 10.57], [4.61, 9.69, 10.55], [7.88, 11.73, 10.64], [6.72, 15.96, 10.72], [6.73, 9.11, 10.74], [10.16, 11.65, 10.79], [9.7, 16.72, 12.06], [4.24, 12.68, 12.14], [3.66, 14.86, 12.15], [9.57, 10.13, 12.3], [10.35, 14.63, 12.38], [7.39, 10.45, 12.38], [5.21, 10.77, 12.47], [8.16, 14.4, 12.62], [7.59, 16.58, 12.62], [10.99, 12.55, 12.7], [4.63, 9.27, 13.95], [8.04, 11.77, 14.03], [5.08, 13.31, 14.03], [6.88, 9.18, 14.11], [4.24, 15.4, 14.19], [10.15, 11.22, 14.19], [6.36, 15.82, 14.27], [10.85, 15.49, 14.35], [2.51, 9.41, 14.35], [7.19, 13.72, 14.43], [2.25, 12.45, 15.68], [7.19, 10.59, 15.76], [4.94, 10.41, 15.77], [8.42, 14.77, 15.92], [10.35, 8.36, 16.0], [4.43, 12.54, 16.0], [9.32, 10.31, 16.09], [3.93, 14.68, 16.24], [10.54, 14.49, 16.24], [6.62, 12.63, 16.32], [10.54, 11.36, 17.57], [6.36, 15.67, 17.65], [6.88, 9.59, 17.65], [2.51, 9.26, 17.73], [4.63, 9.68, 17.81], [7.59, 13.86, 17.81], [10.85, 15.9, 17.89], [3.79, 11.78, 17.97], [9.7, 13.31, 17.97], [4.24, 15.81, 18.05], [6.73, 12.5, 19.22], [10.16, 8.5, 19.4], [9.53, 10.63, 19.3], [3.67, 14.3, 19.53], [7.37, 10.45, 19.61], [10.36, 14.69, 19.63], [8.17, 14.99, 19.69], [5.17, 10.09, 19.83], [4.65, 12.41, 19.82], [8.04, 8.34, 19.96], [7.6, 13.46, 21.16], [10.99, 15.91, 21.41], [2.11, 9.16, 21.31], [9.89, 13.38, 21.23], [10.17, 11.3, 21.3], [4.26, 15.27, 21.54], [3.42, 11.61, 21.37], [7.94, 11.38, 21.44], [5.5, 13.47, 21.59], [4.26, 9.54, 21.66], [5.3, 16.64, 22.73], [10.23, 14.55, 23.03], [8.04, 14.44, 22.94], [5.68, 10.59, 22.65], [4.39, 12.26, 23.13], [7.37, 16.43, 23.3], [3.48, 14.18, 23.25], [9.7, 10.9, 23.28], [7.63, 10.51, 23.33], [3.31, 10.25, 24.01], [8.76, 3.22, 44.43], [0.88, 0.43, 43.54], [7.94, 1.35, 41.94], [1.71, 2.28, 41.94], [8.76, 3.2, 40.34], [0.88, 0.42, 39.52], [8.76, 3.2, 37.42], [0.88, 0.42, 36.6], [7.94, 1.35, 35.03], [1.7, 2.28, 35.02], [8.76, 3.2, 33.44], [0.88, 0.42, 32.62], [8.76, 3.2, 30.52], [0.87, 0.4, 29.7], [7.97, 1.35, 28.15], [1.77, 2.32, 28.16], [8.83, 3.21, 26.76], [0.93, 0.49, 25.75], [1.54, 6.93, 44.43], [2.52, 4.14, 43.54], [9.58, 5.07, 41.94], [3.35, 5.99, 41.94], [1.53, 6.92, 40.34], [2.52, 4.13, 39.52], [1.54, 6.92, 37.42], [2.52, 4.13, 36.6], [9.58, 5.06, 35.03], [3.34, 5.99, 35.02], [1.54, 6.92, 33.44], [2.52, 4.13, 32.62], [1.54, 6.92, 30.52], [2.57, 4.12, 29.75], [9.64, 5.07, 28.18], [3.36, 5.94, 28.08], [1.58, 6.79, 26.6], [2.35, 4.16, 25.44], [5.15, 5.08, 44.43], [6.14, 2.28, 43.54], [4.33, 3.21, 41.94], [6.96, 4.14, 41.94], [5.15, 5.06, 40.34], [6.13, 2.28, 39.52], [5.15, 5.06, 37.42], [6.13, 2.28, 36.6], [4.33, 3.2, 35.03], [6.96, 4.13, 35.02], [5.15, 5.06, 33.44], [6.13, 2.28, 32.62], [5.15, 5.06, 30.52], [6.14, 2.26, 29.69], [4.36, 3.26, 28.06], [7.0, 4.19, 28.16], [5.22, 5.0, 26.35], [6.38, 2.45, 25.65], [3.18, 10.65, 44.43], [4.17, 7.86, 43.54], [2.36, 8.78, 41.94], [4.99, 9.71, 41.94], [3.17, 10.64, 40.34], [4.16, 7.85, 39.52], [3.18, 10.64, 37.42], [4.16, 7.85, 36.6], [2.36, 8.78, 35.03], [4.98, 9.71, 35.02], [3.18, 10.64, 33.44], [4.16, 7.85, 32.62], [3.18, 10.64, 30.52], [4.15, 7.84, 29.71], [2.4, 8.69, 28.06], [4.99, 9.67, 27.97], [3.18, 10.56, 26.13], [4.21, 7.69, 25.47], [6.79, 8.79, 44.43], [7.78, 6.0, 43.54], [5.97, 6.93, 41.94], [8.6, 7.85, 41.94], [6.79, 8.78, 40.34], [7.78, 5.99, 39.52], [6.79, 8.78, 37.42], [7.78, 5.99, 36.6], [5.97, 6.92, 35.03], [8.6, 7.85, 35.02], [6.79, 8.78, 33.44], [7.78, 5.99, 32.62], [6.79, 8.78, 30.52], [7.77, 5.96, 29.78], [5.97, 6.87, 28.08], [8.56, 7.73, 28.15], [6.77, 8.63, 26.67], [7.94, 5.9, 25.55], [4.82, 14.36, 44.43], [5.81, 11.57, 43.54], [4.0, 12.5, 41.94], [6.63, 13.43, 41.94], [4.82, 14.35, 40.34], [5.81, 11.56, 39.52], [4.82, 14.35, 37.42], [5.81, 11.57, 36.6], [4.0, 12.49, 35.03], [6.63, 13.42, 35.02], [4.82, 14.35, 33.44], [5.81, 11.56, 32.62], [4.82, 14.35, 30.52], [5.77, 11.58, 29.71], [4.01, 12.52, 27.99], [6.57, 13.44, 28.13], [4.71, 14.45, 26.56], [5.99, 11.73, 25.45], [8.44, 12.51, 44.43], [9.42, 9.71, 43.54], [7.61, 10.64, 41.94], [10.25, 11.57, 41.94], [8.43, 12.49, 40.34], [9.42, 9.71, 39.52], [8.43, 12.49, 37.42], [9.42, 9.71, 36.6], [7.61, 10.64, 35.03], [10.24, 11.57, 35.02], [8.43, 12.49, 33.44], [9.42, 9.71, 32.62], [8.43, 12.49, 30.52], [9.44, 9.7, 29.69], [7.55, 10.62, 28.08], [10.21, 11.55, 28.09], [8.43, 12.59, 26.74], [9.31, 9.48, 25.81], [3.51, 1.36, 44.43], [7.45, 15.29, 43.54], [5.64, 16.21, 41.94], [5.32, 0.42, 41.94], [3.5, 1.35, 40.34], [7.45, 15.28, 39.52], [3.51, 1.35, 37.42], [7.45, 15.28, 36.6], [5.64, 16.21, 35.03], [5.31, 0.42, 35.02], [3.51, 1.35, 33.44], [7.45, 15.28, 32.62], [3.51, 1.35, 30.52], [7.44, 15.34, 29.69], [5.59, 16.21, 28.17], [5.36, 0.51, 28.04], [3.61, 1.49, 26.42], [7.29, 15.34, 25.81], [10.08, 16.22, 44.43], [11.06, 13.43, 43.54], [9.26, 14.36, 41.94], [3.02, 15.28, 41.94], [10.07, 16.21, 40.34], [11.06, 13.42, 39.52], [10.08, 16.21, 37.42], [11.06, 13.42, 36.6], [9.26, 14.35, 35.03], [3.01, 15.28, 35.02], [10.07, 16.21, 33.44], [11.06, 13.42, 32.62], [10.08, 16.21, 30.52], [11.06, 13.44, 29.68], [9.22, 14.39, 28.15], [3.0, 15.27, 28.09], [10.01, 16.39, 26.17], [10.86, 13.46, 25.62]], "relaxed_positions_A": [[1.67, 4.94, 6.84], [5.23, 7.74, 6.77], [4.97, 0.75, 6.77], [3.8, 4.96, 6.84], [4.21, 2.81, 7.03], [7.16, 7.02, 7.05], [6.28, 3.16, 7.16], [1.95, 2.93, 7.11], [8.43, 5.33, 6.93], [7.05, 1.13, 7.21], [8.13, 8.27, 8.38], [4.24, 6.38, 8.34], [1.95, 6.17, 8.51], [8.4, 2.19, 8.66], [7.43, 4.14, 8.6], [7.36, 16.69, 8.68], [6.37, 6.11, 8.77], [3.9, 2.1, 9.02], [1.64, 1.95, 8.98], [6.57, 0.08, 9.04], [7.58, 7.15, 10.34], [6.37, 3.15, 10.39], [3.95, 5.44, 10.36], [8.42, 5.08, 10.48], [1.68, 5.51, 10.57], [7.56, 1.33, 10.55], [1.97, 3.37, 10.64], [9.68, 7.6, 10.72], [0.82, 0.75, 10.74], [4.25, 3.29, 10.79], [3.79, 8.36, 12.06], [7.19, 4.32, 12.14], [6.62, 6.5, 12.15], [3.66, 1.77, 12.3], [4.43, 6.27, 12.38], [1.48, 2.09, 12.38], [8.16, 2.41, 12.47], [2.25, 6.04, 12.62], [1.67, 8.22, 12.62], [5.08, 4.18, 12.7], [7.59, 0.91, 13.95], [2.12, 3.41, 14.03], [8.04, 4.95, 14.03], [0.97, 0.82, 14.11], [7.19, 7.04, 14.19], [4.24, 2.86, 14.19], [9.32, 7.46, 14.27], [4.94, 7.13, 14.35], [5.46, 1.05, 14.35], [1.28, 5.36, 14.43], [5.21, 4.09, 15.68], [1.28, 2.23, 15.76], [7.9, 2.05, 15.77], [2.51, 6.41, 15.92], [4.43, 0.0, 16.0], [7.39, 4.18, 16.0], [3.4, 1.95, 16.09], [6.88, 6.31, 16.24], [4.63, 6.13, 16.24], [9.57, 4.27, 16.32], [4.63, 3.0, 17.57], [9.32, 7.31, 17.65], [0.97, 1.23, 17.65], [5.46, 0.9, 17.73], [7.59, 1.32, 17.81], [1.67, 5.5, 17.81], [4.94, 7.54, 17.89], [6.74, 3.41, 17.97], [3.79, 4.95, 17.97], [7.19, 7.45, 18.05], [0.8, 4.21, 19.41], [4.23, 0.14, 19.41], [3.7, 2.35, 19.45], [6.59, 5.97, 19.6], [1.46, 2.07, 19.67], [4.41, 6.25, 19.64], [2.25, 6.58, 19.72], [8.14, 1.84, 19.93], [7.55, 4.02, 19.92], [5.07, 16.74, 19.89], [1.62, 5.16, 21.3], [5.09, 7.49, 21.59], [5.08, 0.78, 21.43], [3.85, 4.97, 21.33], [4.23, 2.83, 21.47], [7.26, 7.17, 21.46], [6.35, 3.24, 21.59], [2.06, 2.94, 21.67], [8.29, 5.28, 21.77], [7.23, 1.12, 21.87], [8.13, 8.49, 22.85], [4.11, 6.25, 23.04], [2.06, 6.66, 22.9], [8.49, 2.32, 23.15], [7.31, 4.08, 23.3], [10.27, 8.74, 23.2], [5.46, 4.96, 23.96], [3.72, 1.6, 24.16], [1.68, 1.73, 23.4], [9.65, 16.52, 23.8], [7.58, 13.3, 6.84], [11.14, 16.1, 6.77], [2.01, 9.11, 6.77], [9.72, 13.32, 6.84], [10.13, 11.17, 7.03], [4.2, 15.38, 7.05], [3.32, 11.52, 7.16], [7.86, 11.29, 7.11], [5.47, 13.69, 6.93], [4.1, 9.49, 7.21], [5.17, 16.63, 8.38], [10.15, 14.74, 8.34], [7.86, 14.53, 8.51], [5.45, 10.55, 8.66], [4.47, 12.5, 8.6], [10.31, 8.33, 8.68], [3.42, 14.47, 8.77], [9.82, 10.46, 9.02], [7.55, 10.31, 8.98], [3.61, 8.45, 9.04], [4.62, 15.51, 10.34], [3.41, 11.51, 10.39], [9.87, 13.8, 10.36], [5.47, 13.44, 10.48], [7.59, 13.87, 10.57], [4.61, 9.69, 10.55], [7.88, 11.73, 10.64], [6.72, 15.96, 10.72], [6.73, 9.11, 10.74], [10.16, 11.65, 10.79], [9.7, 16.72, 12.06], [4.24, 12.68, 12.14], [3.66, 14.86, 12.15], [9.57, 10.13, 12.3], [10.35, 14.63, 12.38], [7.39, 10.45, 12.38], [5.21, 10.77, 12.47], [8.16, 14.4, 12.62], [7.59, 16.58, 12.62], [10.99, 12.55, 12.7], [4.63, 9.27, 13.95], [8.04, 11.77, 14.03], [5.08, 13.31, 14.03], [6.88, 9.18, 14.11], [4.24, 15.4, 14.19], [10.15, 11.22, 14.19], [6.36, 15.82, 14.27], [10.85, 15.49, 14.35], [2.51, 9.41, 14.35], [7.19, 13.72, 14.43], [2.25, 12.45, 15.68], [7.19, 10.59, 15.76], [4.94, 10.41, 15.77], [8.42, 14.77, 15.92], [10.35, 8.36, 16.0], [4.43, 12.54, 16.0], [9.32, 10.31, 16.09], [3.93, 14.68, 16.24], [10.54, 14.49, 16.24], [6.62, 12.63, 16.32], [10.54, 11.36, 17.57], [6.36, 15.67, 17.65], [6.88, 9.59, 17.65], [2.51, 9.26, 17.73], [4.63, 9.68, 17.81], [7.59, 13.86, 17.81], [10.85, 15.9, 17.89], [3.79, 11.78, 17.97], [9.7, 13.31, 17.97], [4.24, 15.81, 18.05], [6.74, 12.51, 19.21], [10.15, 8.5, 19.36], [9.53, 10.62, 19.29], [3.67, 14.31, 19.51], [7.37, 10.46, 19.59], [10.36, 14.67, 19.6], [8.18, 14.99, 19.66], [5.18, 10.13, 19.81], [4.66, 12.41, 19.79], [8.03, 8.34, 19.92], [7.63, 13.45, 21.12], [10.98, 15.92, 21.35], [2.11, 9.17, 21.25], [9.89, 13.37, 21.19], [10.17, 11.29, 21.28], [4.26, 15.3, 21.47], [3.43, 11.63, 21.36], [7.95, 11.37, 21.4], [5.51, 13.51, 21.54], [4.25, 9.57, 21.65], [5.31, 16.66, 22.65], [10.24, 14.58, 22.95], [8.05, 14.49, 22.85], [5.68, 10.64, 22.61], [4.48, 12.37, 23.02], [7.38, 16.44, 23.23], [3.47, 14.21, 23.14], [9.68, 10.83, 23.23], [7.62, 10.47, 23.26], [3.28, 9.99, 23.86], [8.77, 3.18, 44.36], [0.89, 0.39, 43.47], [7.95, 1.32, 41.87], [1.71, 2.24, 41.87], [8.76, 3.17, 40.27], [0.88, 0.38, 39.45], [8.77, 3.17, 37.36], [0.88, 0.38, 36.53], [7.95, 1.31, 34.96], [1.71, 2.24, 34.95], [8.77, 3.17, 33.37], [0.88, 0.38, 32.55], [8.77, 3.17, 30.45], [0.87, 0.37, 29.62], [7.95, 1.32, 28.09], [1.78, 2.29, 28.1], [8.83, 3.17, 26.71], [0.92, 0.46, 25.69], [1.54, 6.9, 44.36], [2.53, 4.11, 43.47], [9.59, 5.03, 41.87], [3.35, 5.96, 41.87], [1.54, 6.89, 40.27], [2.53, 4.1, 39.45], [1.54, 6.89, 37.36], [2.53, 4.1, 36.53], [9.59, 5.03, 34.96], [3.35, 5.96, 34.95], [1.54, 6.89, 33.37], [2.53, 4.1, 32.55], [1.54, 6.89, 30.45], [2.58, 4.08, 29.67], [9.64, 5.03, 28.12], [3.37, 5.91, 28.03], [1.59, 6.75, 26.56], [2.37, 4.12, 25.39], [5.16, 5.04, 44.36], [6.14, 2.25, 43.47], [4.33, 3.18, 41.87], [6.97, 4.1, 41.87], [5.15, 5.03, 40.27], [6.14, 2.24, 39.45], [5.16, 5.03, 37.36], [6.14, 2.24, 36.53], [4.33, 3.17, 34.96], [6.96, 4.1, 34.95], [5.15, 5.03, 33.37], [6.14, 2.24, 32.55], [5.16, 5.03, 30.45], [6.14, 2.23, 29.61], [4.36, 3.22, 28.0], [6.99, 4.15, 28.1], [5.23, 4.95, 26.27], [6.38, 2.43, 25.55], [3.19, 10.62, 44.36], [4.17, 7.82, 43.47], [2.36, 8.75, 41.87], [5.0, 9.68, 41.87], [3.18, 10.6, 40.27], [4.17, 7.81, 39.45], [3.18, 10.6, 37.36], [4.17, 7.82, 36.53], [2.36, 8.74, 34.96], [4.99, 9.67, 34.95], [3.18, 10.6, 33.37], [4.17, 7.81, 32.55], [3.18, 10.6, 30.45], [4.15, 7.81, 29.62], [2.41, 8.66, 28.0], [4.99, 9.64, 27.92], [3.19, 10.45, 25.93], [4.25, 7.62, 25.46], [6.8, 8.76, 44.36], [7.78, 5.97, 43.47], [5.98, 6.89, 41.87], [8.61, 7.82, 41.87], [6.79, 8.74, 40.27], [7.78, 5.96, 39.45], [6.8, 8.74, 37.36], [7.78, 5.96, 36.53], [5.98, 6.89, 34.96], [8.6, 7.82, 34.95], [6.8, 8.74, 33.37], [7.78, 5.96, 32.55], [6.8, 8.74, 30.45], [7.78, 5.92, 29.7], [5.98, 6.82, 28.04], [8.58, 7.69, 28.11], [6.79, 8.59, 26.66], [7.95, 5.86, 25.51], [4.83, 14.33, 44.36], [5.81, 11.54, 43.47], [4.01, 12.46, 41.87], [6.64, 13.39, 41.87], [4.82, 14.32, 40.27], [5.81, 11.53, 39.45], [4.83, 14.32, 37.36], [5.81, 11.53, 36.53], [4.01, 12.46, 34.96], [6.63, 13.39, 34.95], [4.83, 14.32, 33.37], [5.81, 11.53, 32.55], [4.83, 14.32, 30.45], [5.77, 11.55, 29.62], [4.0, 12.51, 27.97], [6.58, 13.4, 28.07], [4.71, 14.41, 26.54], [5.95, 11.71, 25.41], [8.44, 12.47, 44.36], [9.43, 9.68, 43.47], [7.62, 10.61, 41.87], [10.25, 11.53, 41.87], [8.44, 12.46, 40.27], [9.42, 9.67, 39.45], [8.44, 12.46, 37.36], [9.42, 9.67, 36.53], [7.62, 10.6, 34.96], [10.24, 11.53, 34.95], [8.44, 12.46, 33.37], [9.42, 9.67, 32.55], [8.44, 12.46, 30.45], [9.46, 9.68, 29.6], [7.56, 10.59, 28.02], [10.2, 11.53, 28.04], [8.43, 12.55, 26.66], [9.3, 9.42, 25.75], [3.51, 1.33, 44.36], [7.45, 15.25, 43.47], [5.65, 16.18, 41.87], [5.32, 0.39, 41.87], [3.51, 1.31, 40.27], [7.45, 15.25, 39.45], [3.51, 1.31, 37.36], [7.45, 15.25, 36.53], [5.65, 16.18, 34.96], [5.32, 0.38, 34.95], [3.51, 1.31, 33.37], [7.45, 15.25, 32.55], [3.51, 1.31, 30.45], [7.45, 15.3, 29.6], [5.59, 16.17, 28.11], [5.37, 0.47, 27.98], [3.6, 1.44, 26.39], [7.29, 15.29, 25.74], [10.08, 16.19, 44.36], [11.07, 13.4, 43.47], [9.26, 14.32, 41.87], [3.03, 15.25, 41.87], [10.08, 16.18, 40.27], [11.07, 13.39, 39.45], [10.08, 16.18, 37.36], [11.07, 13.39, 36.53], [9.26, 14.32, 34.96], [3.02, 15.25, 34.95], [10.08, 16.18, 33.37], [11.07, 13.39, 32.55], [10.08, 16.18, 30.45], [11.06, 13.4, 29.59], [9.22, 14.35, 28.08], [2.99, 15.25, 28.03], [10.0, 16.37, 26.08], [10.87, 13.42, 25.53]], "largest_force_eV_per_A": 0.066}, "notes_on_the_results": {"known_limit": "Where our DFT code holds a lanthanide's 4f shell in the core, it uses pslibrary's PAW files with an added f projector. That projector was set by agreement with VASP, so a repeat in VASP isn't wholly independent. ", "warnings": ["The joined cell has rearranged, moving an atom of O in Lu₂O₃ by 1.6 Å, and another search could end elsewhere."]}, "run_times": ["structure search with the learned potential PET-MAD and D3 (362 atoms): 1,327 s on 16 vCPUs (AMD EPYC).", "r²SCAN+rVV10 potentials and edges of a bulk crystal in our DFT code (40 atoms): 13 s on 16 vCPUs (AMD EPYC).", "HSE06 band edges of a bulk crystal in our DFT code (40 atoms): 102 s on 60 vCPUs (AMD EPYC).", "r²SCAN+rVV10 potentials and edges of a bulk crystal in our DFT code (6 atoms): 9 s on 16 vCPUs (Intel Xeon).", "HSE06 band edges of a bulk crystal in our DFT code (6 atoms): 19 s on 16 vCPUs (Intel Xeon).", "r²SCAN+rVV10 relaxation of a slab in our DFT code, 3 runs (362 atoms): 3,072 to 5,442 s each on 60 vCPUs (AMD EPYC, Intel Xeon).", "r²SCAN+rVV10 single point of a slab in our DFT code, 2 runs (362 atoms): 6,625 to 6,748 s each on 60 vCPUs (Intel Xeon).", "r²SCAN+rVV10 relaxation of a slab in our DFT code, 2 runs (200 atoms): 2,281 to 2,816 s each on 16 vCPUs (AMD EPYC, Intel Xeon).", "r²SCAN+rVV10 single point of a slab in our DFT code, 2 runs (200 atoms): 962 to 993 s each on 16 vCPUs (AMD EPYC).", "r²SCAN+rVV10 relaxation of a slab in our DFT code (162 atoms): 72 s on 16 vCPUs (AMD EPYC).", "r²SCAN+rVV10 single point of a slab in our DFT code (162 atoms): 101 s on 16 vCPUs (Intel Xeon)."]}